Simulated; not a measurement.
{"title": "Electromigration barriers: the Pt antisite with a vacancy in PtAl2", "crystal": {"formula": "PtAl2", "structure": "fluorite", "space group": "Fm-3m (225)", "r²SCAN conventional cell's edges in Å, and its angles": [5.906, 5.906, 5.906, 90.0, 90.0, 90.0]}, "method": "Plane-wave PAW DFT in our DFT code, in a periodic cell of 96 sites, at the perfect crystal's lattice at 0 K, with no spin–orbit coupling or zero-point energy. The learned potential PET-MAD proposed the starting structures, and gives none of the values. Structures and vibrations are r²SCAN's, without spin, with 0.25 eV of Gaussian smearing and k-points about 0.19 Å⁻¹ apart. Energies are single points on an interpolated mesh that is three times as fine, extrapolated from 0.15 eV of smearing to none, each with a search for lower electronic and magnetic states at 0.38 Å⁻¹. PBEsol and RPBE take those structures, scaled to their own volumes of the crystal. The smooth cutoff's middle is 570 eV in r²SCAN and 360 eV in the others. Each energy is corrected to zero pressure, by r²SCAN's stress and bulk modulus. The vibrations of form 2 were run separately, in 2 minutes on an H100, and aren't among its listed runs.", "lab_check": "This method missed its lab check. The main method differed from the measured values of 12 energies of vacancies' formation and migration by 12% on average; 5 elements' activation energies of self-diffusion by 3% on average; 5 elements' diffusion coefficients at high temperatures by a factor of 6.9 on average (all too low); 7 tracers' activation energies in compounds by 27% on average (5 too high); and 4 tracers' diffusion coefficients in compounds by a factor of 110 on average (all too low). Those are in Al, Co, Cu, Mo, MoSi2, Ni2Si, Ni3Al, NiAl, TiAl and W, and we found no firm value for Ru, Rh or Ir. Only the compounds' tracers were outside our limits. Compounds were taken as exactly stoichiometric, though a slight excess of one element can move their energies by more than these misses.", "our_tests": "In r²SCAN, in five or six crystals of high symmetry, cells of over twice the size moved 24 single defects' formation energies by 2% on average (0.13 eV at most), and 10 vacancies' barriers by 2% (0.08 eV). One of those cells' 9 searches for an interstitial missed its lowest form, by 0.2 eV. Denser k-points moved such energies by under 1% on average, and prefactors by up to threefold. A second search, on another potential, repeated 20 of 20 defects' barriers, and VASP's single points differed on 13 by under 1% on average (0.04 eV at most). A search can still miss a lower form or route. ", "about": "As this defect travels it carries 2 Al atoms the other way and 1 Pt atom with it. A migration barrier is the highest saddle of the lowest route found on which the defect advances without end, over the lowest form that has the same atoms, which needn't lie on that route. How much it carries depends on its number too, so the activation energy adds its formation energy, with atoms taken from or given to the bulk. That is an effective energy at 300 °C, with the chemical potentials that the bulk's single defects set at the exact composition. Rates are from classical harmonic transition-state theory, with the forms in equilibrium with each other, and are poor for barriers under about 0.15 eV. All methods use r²SCAN's vibrations of all the free atoms, in which any mode under 1.0 THz counts as that, but for a saddle's unstable one. Diffusion is that of a walk on the listed hops. A hop with no prefactor of its own takes that of r²SCAN's limiting one, and a form with no vibrations of its own takes the entropy of r²SCAN's lowest. The walk's count of parallel paths can be threefold off. The temperatures stand for a working chip, an accelerated test and the hottest step in making its wiring, at zero pressure. The current's force isn't calculated here. Lengths are in Å, volumes in Å³, charges in e and moments in μB. Bader charges are rough, and are left out where the program found their basins unstable. In r²SCAN the Pt antisite with a vacancy rests at 0 K as 2 × Al vacancy and Pt interstitial, which is 0.76 eV lower, and its barrier counts from there.", "search": {"about": "The potential tried hops of near atoms of either element into an empty site, and of two in a chain where one alone fell back. The defect had to stay within about 5 Å across, with at most three further misplaced atoms or empty sites. It sought no saddle over 7 eV. r²SCAN screened the likely hops by single points, and refined the lowest routes by climbing-image elastic bands.", "on the potential": {"forms": 88, "elastic bands": 557}, "in r²SCAN": {"single points": 43, "relaxations": 5, "elastic bands": 2}}, "effective formation energy of its lowest form, eV": {"r²SCAN": 3.96, "PBEsol": 4.11, "RPBE": 3.57, "spread": "0.54 eV, or 14% of their mean size"}, "binding energy of form 1 against its parts far apart (2 × Al vacancy and Pt interstitial), in eV, positive if bound": {"r²SCAN": 0.68, "PBEsol": 0.61, "RPBE": 0.58}, "supercell": [[-11.8111, 0.0, 0.0], [0.0, 0.0, -11.8111], [0.0, -11.8111, 0.0]], "perfect crystal, in r²SCAN": {"Al": {"mean Bader charge": 2.01, "mean Bader volume": 6.7}, "Pt": {"mean Bader charge": -4.03, "mean Bader volume": 38.2}}, "forms, with energies over each method's lowest": [{"form": 1, "energy, eV": {"r²SCAN": 0.0, "PBEsol": 0.0, "RPBE": 0.0}, "in r²SCAN": {"parts": [{"part": "Al vacancy", "neighbours": {"Pt": "4 at 2.53", "Al": "1 at 2.90, 3 at 2.95, 2 at 2.98"}, "neighbours in the perfect cell": {"Pt": "4 at 2.56", "Al": "6 at 2.95"}, "neighbours' mean Bader charges": {"Pt": -3.24, "Al": 2.01}}, {"part": "Al vacancy", "neighbours": {"Pt": "5 at 2.53", "Al": "1 at 2.90, 3 at 2.95, 2 at 2.98"}, "neighbours in the perfect cell": {"Pt": "4 at 2.56", "Al": "6 at 2.95"}, "neighbours' mean Bader charges": {"Pt": -2.9, "Al": 2.01}}, {"part": "Pt interstitial", "neighbours": {"Al": "2 at 2.59, 4 at 2.63", "Pt": "1 at 2.86, 4 at 2.92, 1 at 2.98"}, "Bader charge": -1.57, "Bader volume": 22.9}], "the parts' distances from each other": [4.18, 2.53, 2.53], "structure": {"elements, in order": "Al62Pt33", "positions": [[-7.377, -4.4257, -4.4274], [-4.424, -7.368, -7.3734], [-1.4358, -4.4696, -4.4832], [-10.3319, -1.4716, -4.4273], [-10.3497, -1.4814, -7.3734], [-7.4062, -10.3104, -4.468], [-1.4671, -7.3738, -4.4366], [-10.3424, -4.436, -1.4819], [-10.3426, -4.4379, -4.4366], [-7.3904, -1.4848, -1.484], [-10.3406, -7.3754, -1.4794], [-7.3997, -4.4717, -10.2899], [-7.3876, -4.4441, -7.3737], [-4.4045, -1.5009, -4.4684], [-4.4241, -1.4811, -7.4079], [-1.4789, -10.3395, -4.4268], [-1.4613, -10.3286, -7.3738], [-10.3727, -7.3429, -4.479], [-7.4031, -7.3642, -4.4388], [-4.4242, -4.4372, -1.4772], [-4.4074, -4.4451, -4.4396], [-1.4684, -1.4809, -1.4773], [-1.459, -1.4971, -4.4395], [-10.3425, -10.3309, -1.4768], [-10.3509, -10.3131, -4.4382], [-7.3859, -7.3739, -1.4766], [-4.4326, -7.3857, -1.4738], [-1.5179, -4.389, -10.3355], [-1.4702, -4.4354, -1.4808], [-10.3768, -1.4941, -10.2902], [-10.3302, -1.4732, -1.4736], [-7.3783, -10.3389, -10.3305], [-1.4993, -7.4043, -10.37], [-10.312, -4.4066, -7.3285], [-10.3122, -4.4058, -10.3687], [-7.3868, -1.4816, -7.3821], [-7.3872, -10.3297, -7.4075], [-4.4344, -7.3843, -4.4274], [-7.3763, -1.471, -4.4265], [-4.4218, -10.3268, -1.4849], [-4.4355, -10.3411, -4.4259], [-1.469, -7.3736, -1.4821], [-7.3779, -4.4235, -1.4729], [-4.4326, -1.4729, -10.3296], [-4.4281, -1.4771, -1.4789], [-1.4344, -10.3172, -10.2912], [-1.4808, -10.3388, -1.4734], [-10.2952, -7.4222, -10.3366], [-7.3822, -7.3842, -10.3162], [-4.4251, -4.4416, -7.3922], [-4.428, -4.4282, -10.3146], [-1.4648, -1.4771, -7.3919], [-1.4791, -1.4764, -10.3158], [-10.3468, -10.331, -7.3929], [-10.3336, -10.3342, -10.315], [-7.3833, -7.3708, -7.3917], [-7.3821, -10.3342, -1.4791], [-4.4123, -7.3406, -10.2912], [-7.3821, -1.477, -10.3345], [-4.4247, -10.3299, -7.3811], [-4.4292, -10.3348, -10.3356], [-1.4989, -7.4047, -7.3266], [0.0118, -8.828, -8.84], [-5.8931, -8.8484, -8.8567], [-2.9233, -5.895, -8.8393], [-0.0147, -2.9822, -8.8377], [-2.9606, -8.8661, -5.8918], [0.0018, -5.9074, -5.948], [-0.0053, -8.8467, -2.9609], [-8.8881, -5.9203, -8.8382], [-5.9175, -2.9637, -8.8559], [-2.9425, 0.0138, -8.8562], [-8.8651, -8.8508, -5.9227], [-5.9056, -5.9048, -5.903], [-2.9449, -2.959, -5.9235], [0.0009, 0.0013, -5.9027], [-5.9268, -8.8575, -2.9672], [-2.9412, -5.9106, -2.963], [0.0048, -2.9644, -2.9628], [-2.9477, -8.8532, 0.0204], [-0.0001, -5.9047, 0.0204], [-8.8688, -0.0122, -8.856], [-8.8516, -2.9452, -5.8933], [-5.9059, -0.0005, -5.9159], [-8.869, -5.8995, -2.9609], [-5.8842, -2.9524, -2.9671], [-2.9526, -0.0213, -2.9673], [-8.8514, -8.8656, -0.0042], [-5.9055, -5.9049, 0.0173], [-2.9595, -2.9458, -0.0038], [0.0002, -0.0006, 0.0172], [-8.858, 0.0206, -2.9671], [-8.8641, -2.9583, 0.022], [-5.9055, -0.0008, -0.0107], [-11.8112, -5.9046, -8.8105]]}}}, {"form": 2, "energy, eV": {"r²SCAN": 0.07, "PBEsol": 0.07, "RPBE": 0.05}, "in r²SCAN": {"parts": ["Al vacancy", "Al vacancy", {"part": "Pt interstitial", "neighbours": {"Al": "6 at 2.61", "Pt": "6 at 2.92"}}], "the parts' distances from each other": [5.11, 2.56, 2.56], "its vibrations' entropy over form 1's, with thermal expansion, in k": 0.4, "its share of these defects at 300 °C": 0.1}}, {"form": 3, "energy, eV": {"r²SCAN": 0.76, "PBEsol": 0.7, "RPBE": 0.66}, "in r²SCAN": {"parts": ["Al vacancy", "Pt on Al's site"], "the parts' distances from each other, from an antisite's lattice site": [4.18]}}, {"form": 4, "energy, eV": {"r²SCAN": 0.79, "PBEsol": 0.78, "RPBE": 0.71}, "in r²SCAN": {"parts": ["Al vacancy", "Pt on Al's site"], "the parts' distances from each other, from an antisite's lattice site": [2.95]}}, {"form": 5, "energy, eV": {"r²SCAN": 0.89, "PBEsol": 0.74, "RPBE": 0.83}, "in r²SCAN": {"parts": ["Pt vacancy", "Pt on Al's site", "Pt on Al's site"], "the parts' distances from each other, from an antisite's lattice site": [2.56, 2.56, 4.18], "other atoms far off any site, with that distance": [["Pt", 0.87], ["Pt", 0.86]]}}], "hops, with energies likewise": [{"hop": 1, "from form": 3, "to form": 5, "moves": ["Pt goes 1.64 Å along about ⟨1-11⟩, from Pt's site to off the sites"], "saddle, eV": {"r²SCAN": 1.04, "PBEsol": 0.91, "RPBE": 0.92}}, {"hop": 2, "from form": 3, "to form": 4, "moves": ["Al goes 2.93 Å along about ⟨100⟩, from Al's site to Al's site"], "saddle, eV": {"r²SCAN": 1.65, "PBEsol": 1.55, "RPBE": 1.44}, "r²SCAN Vineyard prefactor from form 1, THz": 17.0}], "directions": {"in any direction": {"the hops in one period of r²SCAN's route, each in some orientation and sense": [2, 2, 2, 2, 1, 1], "limiting hop": {"r²SCAN": 2, "PBEsol": 2, "RPBE": 2}, "migration barrier, eV": {"r²SCAN": 1.65, "PBEsol": 1.55, "RPBE": 1.44, "spread": "0.21 eV, or 13% of their mean size"}, "form 1 isn't on this route, whose barrier from its own lowest form is, in eV": {"r²SCAN": 0.89, "PBEsol": 0.85, "RPBE": 0.78}, "activation energy, with its formation, eV": {"r²SCAN": 5.61, "PBEsol": 5.67, "RPBE": 5.01, "spread": "0.65 eV, or 12% of their mean size"}, "r²SCAN migration volume": 6.2, "rates": {"r²SCAN unstable mode, i THz": 2.9, "r²SCAN Vineyard prefactor from form 1, in the fixed cell, THz": 17.0, "prefactor with thermal expansion, as used, THz": 100.0, "log10 of the passages over one such saddle each way, per second, over the number of defects in the lowest form": {"100 °C": {"r²SCAN": -8.3, "PBEsol": -7.0, "RPBE": -5.5, "spread": 2.8}, "300 °C": {"r²SCAN": -0.5, "PBEsol": 0.4, "RPBE": 1.3, "spread": 1.8}, "400 °C": {"r²SCAN": 1.7, "PBEsol": 2.4, "RPBE": 3.2, "spread": 1.5}}}, "log10 of the defect's own diffusion coefficient at 300 °C, in cm²/s": {"r²SCAN": -16.1, "PBEsol": -15.2, "RPBE": -14.3}, "limiting saddle, in r²SCAN": {"moving atoms": [{"element": "Al", "off the straight line": 0.74, "neighbours": {"Pt": "2 at 2.43, 1 at 2.70, 1 at 2.89", "Al": "1 at 2.73, 1 at 2.81"}, "Bader charge": 1.85, "Bader volume": 8.8}], "structure": {"elements, in order": "Al62Pt33", "positions": [[-7.3984, -4.4546, -4.4556], [-4.3774, -7.3449, -7.3731], [-1.5224, -4.3795, -4.3576], [-10.3494, -1.4763, -4.4428], [-10.3346, -1.4874, -7.385], [-7.3849, -10.3228, -4.4521], [-1.569, -7.4284, -4.3339], [-10.3229, -4.4218, -1.4778], [-10.3305, -4.3876, -4.414], [-7.3583, -1.4664, -1.4838], [-10.3209, -7.3802, -1.4734], [-7.3868, -4.4131, -10.3117], [-7.3814, -4.4117, -7.3832], [-4.412, -1.504, -4.4503], [-4.4211, -1.4951, -7.3897], [-1.4675, -10.3374, -4.4339], [-1.5021, -10.3761, -7.3817], [-10.2979, -7.4058, -4.4447], [-7.3716, -7.3803, -4.4199], [-4.4427, -4.3934, -1.4585], [-4.4402, -4.4534, -4.4445], [-1.5075, -1.4722, -1.4837], [-1.4537, -1.4734, -4.448], [-10.3121, -10.3214, -1.4795], [-10.3305, -10.3395, -4.427], [-7.376, -7.358, -1.4556], [-4.4506, -7.3858, -1.4476], [-1.4593, -4.4041, -10.3896], [-1.4762, -4.4265, -1.4678], [-10.2889, -1.4352, -10.3624], [-10.3058, -1.4699, -1.4858], [-7.3741, -10.2928, -10.306], [-1.458, -7.3783, -10.35], [-12.2001, -5.0125, -7.8622], [-10.3274, -4.4104, -10.37], [-7.3914, -1.4816, -7.4139], [-7.3678, -10.326, -7.3811], [-4.4499, -7.3901, -4.4277], [-7.3969, -1.493, -4.4573], [-4.4223, -10.3427, -1.478], [-4.4519, -10.3388, -4.4324], [-1.4849, -7.3812, -1.4619], [-7.3798, -4.4356, -1.4734], [-4.4401, -1.4716, -10.3515], [-4.4463, -1.4698, -1.4854], [-1.4972, -10.3636, -10.3543], [-1.4943, -10.3216, -1.479], [-10.3596, -7.3818, -10.2806], [-7.3969, -7.3207, -10.2981], [-4.4041, -4.4422, -7.3871], [-4.3718, -4.4412, -10.2742], [-1.4511, -1.5111, -7.3837], [-1.482, -1.4545, -10.3476], [-10.3386, -10.2725, -7.3821], [-10.3267, -10.3478, -10.3678], [-7.4496, -7.3489, -7.3711], [-7.3997, -10.3219, -1.4707], [-4.3768, -7.3191, -10.2591], [-7.3779, -1.4588, -10.3235], [-4.4348, -10.3285, -7.3819], [-4.441, -10.3094, -10.3034], [-1.3982, -7.4888, -7.3194], [-0.057, -8.9591, -8.9362], [-5.905, -8.7965, -8.8296], [-2.7744, -5.8747, -8.776], [0.0348, -2.8756, -8.9386], [-2.9551, -8.869, -5.8968], [-0.1032, -5.9137, -5.62], [0.0071, -8.8574, -2.9447], [-8.8587, -5.8407, -8.8864], [-5.892, -2.9538, -8.8632], [-2.969, -0.0233, -8.8557], [-8.8373, -8.8683, -5.8966], [-5.9094, -5.9146, -5.9238], [-2.9546, -2.9547, -5.9014], [0.01, 0.0153, -5.9139], [-5.9149, -8.8597, -2.9353], [-3.0015, -5.8996, -2.9158], [0.0025, -2.9216, -2.9252], [-2.973, -8.8401, 0.0265], [0.0133, -5.9141, -0.0208], [-8.8591, 0.0306, -8.8511], [-8.8498, -2.9366, -5.9053], [-5.9053, -0.0278, -5.919], [-8.8555, -5.9052, -2.9602], [-5.9166, -2.963, -2.9825], [-2.958, -0.0081, -2.9782], [-8.8511, -8.8241, 0.0343], [-5.8819, -5.8842, 0.0403], [-2.9614, -2.9419, 0.0093], [0.0033, -0.0049, -0.0355], [-8.8451, -0.0069, -2.972], [-8.8351, -2.9392, -0.0015], [-5.912, 0.0281, 0.0102], [-10.4675, -7.2815, -7.3871]]}}}}, "for reference, copper's vacancy, calculated alike": {"migration barrier, eV": {"r²SCAN": 0.81, "PBEsol": 0.82, "RPBE": 0.69}, "activation energy, with its formation, eV": {"r²SCAN": 1.96, "PBEsol": 2.07, "RPBE": 1.68}}, "run_times": ["r²SCAN relaxation of the crystal, and its stresses in each functional, in our DFT code (3 atoms): 39 s on 16 vCPUs (AMD EPYC).", "r²SCAN relaxation in our DFT code, 6 runs (95 to 96 atoms): 9 to 15 s each on one H200.", "r²SCAN single point, with a search for lower electronic states, in our DFT code, 8 runs (95 to 96 atoms): 14 to 19 s each on one H200.", "PBEsol single point, with a search for lower electronic states, in our DFT code, 8 runs (95 to 96 atoms): 10 to 14 s each on one H200.", "RPBE single point, with a search for lower electronic states, in our DFT code, 8 runs (95 to 96 atoms): 10 to 13 s each on one H200.", "r²SCAN vibrations in our DFT code, 2 runs (96 atoms): 13 s each on one H200.", "search for forms and paths on a learned potential (95 atoms): 2,758 s on 16 vCPUs (AMD EPYC).", "r²SCAN single points on proposed structures in our DFT code, 8 runs (95 atoms): 8 to 23 s each on one H200.", "r²SCAN climbing-image elastic band in our DFT code, 2 runs (95 atoms): 28 to 37 s each on one H200.", "r²SCAN vibrations, for some of the atoms, in our DFT code, 9 runs (95 atoms): 4,086 to 8,672 s each on 16 vCPUs (AMD EPYC, Intel Xeon, Intel Xeon 6975P-C)."]}